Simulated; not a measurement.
{"reaction": "CH3CH2SH + Si(OH)(OSiH3)3 → H2O + Si(OSiH3)3(SCH2CH3)", "site": "Si(OH)(OSiH3)3 stands for a lone silanol. The surface is silica.", "what": "Exchange. It breaks H–S and Si–O, and makes H–O and Si–S.", "about": "In area-selective deposition, unwanted growth often starts at a few sites or flaws of the surface that should stay bare. This is one first reaction at such a site, of a precursor, a fragment of one, an inhibitor, a co-reactant or a by-product. The second reactant is a small molecule that stands for one site of a surface, and its other groups only cap the bonds that would go on into the solid. It's free in the gas, so it lacks the solid's stiffness, crowding and neighbouring sites, and a cap that bends round and binds can set a value or a trend. Each molecule is taken as a monomer, though some dimerise, as many of Al's do. The entropies and rates are those of two free molecules, so they don't give a chance of sticking to a surface. The reaction was listed by rule, so the same pair may react faster in another way, and its molecules may never have been made. A complex may be held by a cap, and needn't be the lowest. Formulas show which atoms were joined at the start, and no multiple bonds.", "method": {"program": "PySCF 2.15.1, in Gaussian basis sets with density fitting. Elements beyond Kr have scalar-relativistic core potentials, and lighter ones no relativity.", "search": "The learned potential OrbMol-v2 searched each molecule's shapes, conformers and spins. It sought the path from random guesses with the bonds half made, and by drawing the free molecules together, and followed each saddle down on both sides. Isomers of one complex are taken to interconvert freely.", "structures": "The lowest few forms of each molecule and the lowest path's saddles were relaxed in ωB97X-D3(BJ), in def2-TZVP with def2-SVP on C and H. So were that path's intermediates, and the reactants' complex and the deepest one where the potential binds them by over 34 kJ/mol, in one whole spin. That functional also gave the harmonic vibrations (by finite differences), the dipoles, the Mayer bond orders and the Hirshfeld charges, whose free atoms are spherical, spin-restricted Hartree–Fock ones.", "energies": "Single points on those structures in def2-TZVPD, with no counterpoise correction. ωB97M-V is the main method, and each molecule has the spin that is lowest in it. Open shells are unrestricted, and so is a singlet saddle, pair's complex or molecule with a partly filled d shell, where ωB97X-D3(BJ) finds that lower. Those states were tested for stability only in that functional, from which the others start. The d⁰ molecules of Cr, Ru and Os were tested too, unless a doubt says otherwise, but are taken as open shells only where all four functionals prefer that by 8 kJ/mol or more, since exact exchange favours it. Other singlet molecules are restricted and untested. r²SCAN has no exact exchange, and usually puts barriers too low. Spin–orbit coupling is left out, but for the levels of free O, OH and halogen atoms, which are from separate first-order PBE0 runs in our DFT code.", "thermal_terms": "Ideal gases at 1 bar, of rigid rotors with unscaled harmonic vibrations, each in one conformer. The entropy of modes under about 100 cm⁻¹ is damped by Grimme's formula. All the methods share these terms.", "rates": "Transition-state theory from the free reactants over each saddle, with Eckart's tunnelling. That is in series with their meeting, as hard spheres 5 Å across, and with the products' parting, by detailed balance with such a meeting (or for a single product, with its falling apart at kT/h). They're forward rates, in the limit of high pressure, with any complex in a steady state. An error of 10 kJ/mol changes one eightfold at 300 °C. The shared entropies' error can be tenfold too, and isn't in the spread."}, "known_errors": ["Against measurements on small molecules, ωB97M-V missed three of our five marks. Its reaction enthalpies are off by 7 kJ/mol on average (8%) in 27 cases with no transition metal, which passed, and by 20 (24%) in 14 with one, which missed. Its 16 rates of abstraction are off threefold on average, which passed. Its 12 other rates are off twentyfold, and their changes between like cases by 106%, which missed. The worst are its only two of transition metals: Ti(NMe2)4 with NH3 is ten million times too slow, for no known reason, and Fe(CO)4 with H2, which changes spin, 20,000 times too fast. Its 20 activation energies are off by 7 kJ/mol (42%), which missed. In that order CCSD(T), which lacks that Ti case, is off by 6%, 16%, elevenfold, eightfold and 21%. Four more cases have no calculated rate. Nearly all the rates are of silanes and germanes, and none is of Mo, W, Ru, Rh or Ir, nor of an exchange between centres, a silylation, an addition to an oxo or a transfer of O.", "In 47 random cases with a rate, most of them small, a separate search from other random starts gave one over ten times higher in 1 (2%), by 300,000 times, and over ten times lower in 2.", "DFT refines only the potential's lowest saddle for a stage, unless that fails. ", "No site's model was checked against a measurement on a surface. So a small difference between two sites may be chance."], "molecules": {"CH3CH2SH": {"spin": "singlet", "reacting_bonds": ["H–S 1.34 Å, order 0.97"], "dipole_D": 1.69, "symmetry_number": 1}, "Si(OH)(OSiH3)3": {"spin": "singlet", "reacting_bonds": ["Si–O 1.63 Å, order 1.34"], "charges_e": ["Si +0.61"], "dipole_D": 0.85, "symmetry_number": 1}, "H2O": {"spin": "singlet", "reacting_bonds": ["H–O 0.96 Å, order 1.00"], "dipole_D": 2.05, "symmetry_number": 2}, "Si(OSiH3)3(SCH2CH3)": {"spin": "singlet", "reacting_bonds": ["Si–S 2.11 Å, order 1.16"], "charges_e": ["Si +0.52"], "dipole_D": 1.53, "symmetry_number": 1}}, "reaction_enthalpy_at_298_K_kJ_mol": {"ωB97M-V": 53.1, "PW6B95-D3(BJ)": 48.8, "PBE0-D3(BJ)": 43.0, "r²SCAN-D4": 52.8, "range": "10.1 kJ/mol, 20% of their mean size", "signs": "agree"}, "of_which_zero_point_kJ_mol": 2.1, "reaction_entropy_at_298_K_J_mol_K": -47.7, "ωB97M-V_reaction_free_energy_at_1_bar_kJ_mol": {"100 °C": 71.4, "200 °C": 76.8, "300 °C": 82.3, "400 °C": 87.9}, "paths": [{"whole_spin": "singlet", "tries": 200, "path": "The lowest found. A lower one may exist.", "stages": [{"saddle_between": "the reactants' complex and the products' complex, by descents on the potential, whose saddle is like this one", "imaginary_mode_cm-1": "693i", "enthalpy_over_the_free_reactants_at_298_K_kJ_mol": {"ωB97M-V": 136.0, "PW6B95-D3(BJ)": 131.0, "PBE0-D3(BJ)": 120.2, "r²SCAN-D4": 123.9, "range": "15.8 kJ/mol, 12% of their mean size", "signs": "agree"}, "of_which_zero_point_kJ_mol": 3.2, "entropy_at_298_K_J_mol_K": -225.6, "parting": ["H–S 1.77 Å, order 0.41", "Si–O 1.80 Å, order 0.84"], "forming": ["H–O 1.11 Å, order 0.56", "Si–S 2.42 Å, order 0.72"], "charge_on_the_first_reactants_atoms_e": 0.06, "structure_Å": "C 0.00 0.00 0.00; H 0.23 -0.41 -0.99; H 0.80 -0.30 0.69; H -0.94 -0.45 0.35; C -0.12 1.52 -0.07; H 0.82 1.97 -0.42; H -0.92 1.81 -0.76; S -0.47 2.23 1.57; H -1.30 3.74 1.15; O -2.38 3.90 1.01; H -2.90 4.71 1.16; Si -2.89 2.32 1.69; O -4.48 2.89 1.68; Si -5.65 2.67 2.81; H -5.44 3.57 3.98; H -5.71 1.26 3.28; H -6.95 3.02 2.17; O -2.79 2.03 3.30; Si -1.86 1.08 4.27; H -1.47 -0.17 3.58; H -2.70 0.74 5.45; H -0.66 1.81 4.73; O -3.04 1.09 0.63; Si -4.35 0.64 -0.27; H -4.74 1.73 -1.20; H -3.94 -0.55 -1.05; H -5.50 0.29 0.59"}], "lowest_complexes_found": [{"what": "the reactants' complex", "enthalpy_over_the_free_reactants_at_298_K_kJ_mol": {"ωB97M-V": -27.9, "PW6B95-D3(BJ)": -29.7, "PBE0-D3(BJ)": -31.2, "r²SCAN-D4": -29.0, "range": "3.3 kJ/mol, 11% of their mean size", "signs": "agree"}, "entropy_at_298_K_J_mol_K": -184.4, "parting": ["H–S 1.34 Å, order 0.97", "Si–O 1.63 Å, order 1.33"], "forming": ["H–O 3.91 Å, order 0.00", "Si–S 3.90 Å, order 0.00"], "charge_on_the_first_reactants_atoms_e": 0.11}]}], "rates": {"°C": [100, 200, 300, 400], "log10_rate_constant_cm3_per_molecule_and_s": {"ωB97M-V": [-37.0, -32.8, -30.0, -28.0], "PW6B95-D3(BJ)": [-36.3, -32.3, -29.6, -27.6], "PBE0-D3(BJ)": [-34.8, -31.1, -28.6, -26.8], "r²SCAN-D4": [-35.4, -31.5, -28.9, -27.1], "range": [2.2, 1.7, 1.4, 1.2]}, "ωB97M-V_log10_chance_per_collision": [-27.5, -23.4, -20.6, -18.6], "ωB97M-V_limited_at_300_°C_by": "a saddle", "ωB97M-V_tunnelling_factor_at_the_highest_saddle": [1.4, 1.2, 1.1, 1.1]}, "run_times": ["search over shapes, conformers and spins, with the learned potential OrbMol-v2, 4 runs (3 to 24 atoms): 13 to 166 s each on 4 vCPUs (AMD EPYC, Intel Xeon).", "ωB97X-D3(BJ) relaxations and vibrations, and single points in four functionals, in PySCF, 2 runs (3 to 9 atoms): 18 to 141 s each on 4 vCPUs (AMD EPYC).", "ωB97X-D3(BJ) relaxations and vibrations, and single points in four functionals, in PySCF, 2 runs (18 to 24 atoms): 841 to 1,953 s each on 16 vCPUs (AMD EPYC, Intel Xeon).", "search for a reaction's path, with the learned potential OrbMol-v2, 2 runs (27 atoms): 494 to 1,000 s each on 16 vCPUs (AMD EPYC, Intel Xeon).", "ωB97X-D3(BJ) saddle search and vibrations, and single points in four functionals, in PySCF (27 atoms): 3,802 s on 16 vCPUs (AMD EPYC).", "ωB97X-D3(BJ) relaxation of a complex, its vibrations, and single points in four functionals, in PySCF (27 atoms): 2,909 s on 16 vCPUs (AMD EPYC)."]}